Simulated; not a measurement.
{"series": "The (111) films of NiSi2 (fluorite) with both faces ending in Si that, as cut, lies 0.78 Å above the next layer, of Ni, with N on the upper face", "what_changes": "the thickness", "about": "These values are gathered from the members' own records, and the series may have further members that aren't given here. A pair of members is compared in the methods that have both. The methods disagree on it if two put it in opposite orders, each by more than any stated margin, and it's otherwise too close to tell if one is within that margin. Signs are counted likewise. A percentage is null where the mean size is within the margin. Agreement between methods doesn't show that they're right.", "quantities": [{"quantity": "the ballistic conductance per area along [10-1], in 1/(fΩ m²)", "methods_and_checks": ["Plane-wave DFT in VASP, for perfect, free-standing cuts through the crystal, relaxed in r²SCAN, and scaled to each other method's lattice. The cover has one atom in each repeat of the bare film, or 8.0 per nm². It's perfectly ordered, so it changes the bands but scatters nothing. Its atoms lie 3.8 Å apart, in rows that are 3.3 Å apart and run at 60° to [10-1] and 30° to [1-21]. Sizes are nominal. The ballistic conductance counts the open channels at 300 K, and isn't a resistivity. It hasn't been checked against measurements."], "members": [{"member": "0.62 nm, of Ni2NSi4", "note": "In r²SCAN the cover is unstable to its molecules at this coverage. Of the bare film. It has moments in r²SCAN, unlike the bulk in these runs. r²SCAN tends to overestimate a metal's moments, so they may be too large or spurious. Of the bare film. Only r²SCAN's values are of a state with spin, as the other methods' final runs have none, which is part of their spread. Of the bare film. Of the bare film. In r²SCAN two starts ended in different states of the spins. ", "r²SCAN": 0.42, "PBEsol": 0.423, "RPBE": 0.416}, {"member": "1.24 nm, of Ni4NSi8", "note": "In r²SCAN the cover is unstable to its molecules at this coverage.", "r²SCAN": 0.349, "PBEsol": 0.362, "RPBE": 0.362}], "agreement": {"margin": 0.02, "all methods": {"on_each_member's_sign": {"agree": 2, "disagree": 0}, "on_each_pair's_order": {"agree": 1, "disagree": 0}}, "PBEsol against r²SCAN": {"on_each_member's_sign": {"agree": 2, "disagree": 0}, "on_each_pair's_order": {"agree": 1, "disagree": 0}, "mean_difference": 0.008, "mean_absolute_difference_as_percent_of_the_mean_size": 2.1, "mean_absolute_difference_in_changes_between_members_as_percent_of_their_mean_size": 14.1}, "RPBE against r²SCAN": {"on_each_member's_sign": {"agree": 2, "disagree": 0}, "on_each_pair's_order": {"agree": 1, "disagree": 0}, "mean_difference": 0.0045, "mean_absolute_difference_as_percent_of_the_mean_size": 2.2, "mean_absolute_difference_in_changes_between_members_as_percent_of_their_mean_size": 23.9}}}, {"quantity": "the ballistic conductance per area along [1-21], in 1/(fΩ m²)", "methods_and_checks": ["Plane-wave DFT in VASP, for perfect, free-standing cuts through the crystal, relaxed in r²SCAN, and scaled to each other method's lattice. The cover has one atom in each repeat of the bare film, or 8.0 per nm². It's perfectly ordered, so it changes the bands but scatters nothing. Its atoms lie 3.8 Å apart, in rows that are 3.3 Å apart and run at 60° to [10-1] and 30° to [1-21]. Sizes are nominal. The ballistic conductance counts the open channels at 300 K, and isn't a resistivity. It hasn't been checked against measurements."], "members": [{"member": "0.62 nm, of Ni2NSi4", "note": "In r²SCAN the cover is unstable to its molecules at this coverage. Of the bare film. It has moments in r²SCAN, unlike the bulk in these runs. r²SCAN tends to overestimate a metal's moments, so they may be too large or spurious. Of the bare film. Only r²SCAN's values are of a state with spin, as the other methods' final runs have none, which is part of their spread. Of the bare film. Of the bare film. In r²SCAN two starts ended in different states of the spins. ", "r²SCAN": 0.529, "PBEsol": 0.536, "RPBE": 0.526}, {"member": "1.24 nm, of Ni4NSi8", "note": "In r²SCAN the cover is unstable to its molecules at this coverage.", "r²SCAN": 0.427, "PBEsol": 0.443, "RPBE": 0.44}], "agreement": {"margin": 0.02, "all methods": {"on_each_member's_sign": {"agree": 2, "disagree": 0}, "on_each_pair's_order": {"agree": 1, "disagree": 0}}, "PBEsol against r²SCAN": {"on_each_member's_sign": {"agree": 2, "disagree": 0}, "on_each_pair's_order": {"agree": 1, "disagree": 0}, "mean_difference": 0.0115, "mean_absolute_difference_as_percent_of_the_mean_size": 2.4, "mean_absolute_difference_in_changes_between_members_as_percent_of_their_mean_size": 8.8}, "RPBE against r²SCAN": {"on_each_member's_sign": {"agree": 2, "disagree": 0}, "on_each_pair's_order": {"agree": 1, "disagree": 0}, "mean_difference": 0.005, "mean_absolute_difference_as_percent_of_the_mean_size": 1.7, "mean_absolute_difference_in_changes_between_members_as_percent_of_their_mean_size": 15.7}}}, {"quantity": "the adsorption energy over half a molecule, in eV", "methods_and_checks": ["Plane-wave DFT in VASP, for perfect, free-standing cuts through the crystal, relaxed in r²SCAN, and scaled to each other method's lattice. The cover has one atom in each repeat of the bare film, or 8.0 per nm². It's perfectly ordered, so it changes the bands but scatters nothing. Its atoms lie 3.8 Å apart, in rows that are 3.3 Å apart and run at 60° to [10-1] and 30° to [1-21]. Sizes are nominal. The ballistic conductance counts the open channels at 300 K, and isn't a resistivity. It hasn't been checked against measurements."], "members": [{"member": "0.62 nm, of Ni2NSi4", "note": "In r²SCAN the cover is unstable to its molecules at this coverage. Of the bare film. It has moments in r²SCAN, unlike the bulk in these runs. r²SCAN tends to overestimate a metal's moments, so they may be too large or spurious. Of the bare film. Only r²SCAN's values are of a state with spin, as the other methods' final runs have none, which is part of their spread. Of the bare film. Of the bare film. In r²SCAN two starts ended in different states of the spins. ", "r²SCAN": 1.34, "PBEsol": 1.14, "RPBE": 1.53}, {"member": "1.24 nm, of Ni4NSi8", "note": "In r²SCAN the cover is unstable to its molecules at this coverage.", "r²SCAN": 1.39, "PBEsol": 1.2, "RPBE": 1.59}], "agreement": {"margin": 0.03, "all methods": {"on_each_member's_sign": {"agree": 2, "disagree": 0}, "on_each_pair's_order": {"agree": 1, "disagree": 0}}, "PBEsol against r²SCAN": {"on_each_member's_sign": {"agree": 2, "disagree": 0}, "on_each_pair's_order": {"agree": 1, "disagree": 0}, "mean_difference": -0.195, "mean_absolute_difference_as_percent_of_the_mean_size": 14.3, "mean_absolute_difference_in_changes_between_members_as_percent_of_their_mean_size": 20.0}, "RPBE against r²SCAN": {"on_each_member's_sign": {"agree": 2, "disagree": 0}, "on_each_pair's_order": {"agree": 1, "disagree": 0}, "mean_difference": 0.195, "mean_absolute_difference_as_percent_of_the_mean_size": 14.3, "mean_absolute_difference_in_changes_between_members_as_percent_of_their_mean_size": 20.0}}}]}